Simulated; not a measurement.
{"property": "local vibrational modes of a defect", "host": "Hf₀.₅Zr₀.₅O₂ in hafnia's polar orthorhombic form, with Hf and Zr in alternate (001) planes", "formula": "HfZrO4", "defect": "Y on a site of Zr paired with an interstitial H", "symbol": "Y_Zr–H_i", "charge": "0", "space_group_of_the_host": "Pc", "series": ["Local modes of an interstitial H paired with another defect, in Hf₀.₅Zr₀.₅O₂ in hafnia's polar orthorhombic form, with Hf and Zr in alternate (001) planes", "Local modes of Y_Zr–H_i in Hf₀.₅Zr₀.₅O₂ in hafnia's polar orthorhombic form, with Hf and Zr in alternate (001) planes, by charge", "Local modes of Y_Zr–H_i(0) across hosts"], "method": "Every value is calculated by DFT, and not measured, in the plane-wave PAW program VASP 6.6.1, and is in the meta-GGA r²SCAN unless it's under another method's name. The cell has 96 sites, on the lattice of r²SCAN in our DFT code, with one mean-value k-point, a cutoff of 500 eV and the PAW files H_GW, Hf_sv_GW, O_GW_new, Y_sv and Zr_sv_GW. Each run began with a rough one in PBEsol. The form and spin that it starts from were the lowest at this charge in HSE06, in a search of many sites, shapes and spins in our DFT code, on an earlier build, in which this charge is stable for some Fermi levels. That leaves out states whose carrier spreads into the host's bands. Such a search misses a lower form in about 4% of cases. r²SCAN relaxed that start, and moved the light atom (H#1) by ±0.02 Å along three axes. The other force constants began as the perfect supercell's in r²SCAN, with guessed springs for new bonds. Those that a local mode needs were then calculated, by further moves along it, until at least 95% of it lay along calculated moves. That analysis is by our own code. To compare methods, the screened hybrid HSE06 and the GGAs PBEsol and RPBE were each set to relax the defect in that cell, and to move it there along the highest of those modes, up to three (only the highest of a degenerate set), allowing for a small change in their shape. All keep that one lattice. Each method's own would change its values. A stretch's anharmonic levels solve Schrödinger's equation on r²SCAN's curve along that mode alone. That leaves out its coupling to bends, rotation and the neighbours' own motion, which matters most for H between two atoms or in a strong hydrogen bond. There is no dispersion term, spin–orbit coupling, temperature or zero-point expansion of the lattice.", "lab_check": "For modes of H, r²SCAN passed a check against 43 measured lines, mostly stretches, in Si, Ge, III–V and II–VI compounds and oxides. Taking the anharmonic fundamental where one is given, it was 3.3% off on average and 12% at worst, and its changes between defects in one host were 15% off, with the right sign in all 61 that were over 3%. Ten of those stretches have only a harmonic value, which was 5% too high on average. With the same anharmonic shifts, HSE06 was about 4% off (mostly too high), PBEsol 6% (mostly too low) and RPBE 3%. Over both H and heavier atoms, 45 isotope shifts were 4.6% off. Most of the measured lines were read in abstracts, reviews and tables, and no mode in a gap of the host's bands was among them.", "known_error": "In 95 defects in oxides, nitrides and other crystals with wide gaps, a cell of about twice this size changed local modes by 0.5% on average and 2.6% at most, but for one that relaxed otherwise. A 2×2×2 k-mesh changed those of about 120 defects by 0.2% on average and 3% at most. Harder PAW files at 950 eV changed 115 defects' modes by 0.5% on average and 7% at most. Moving every atom changed three defects' by at most 0.2%. A mode near a band's edge can count as local in one cell and not in another, and one can be missed if it's weakly localised, above all in a gap, or if it lies mostly on a displaced neighbour. Under 1,000 cm⁻¹ HSE06's values, which come from its forces, are now and then rough. ", "definitions": "A local mode here lies outside the perfect crystal's phonon bands (over 1% above their top, or in a gap and 2.5% clear of them), and has at least 30% of its kinetic energy on the light atoms and their neighbours. The defect's other atoms may have modes of their own, which are given apart, and only where they were calculated and lie over 2% above the bands. The point group is that of the atoms within about 3 Å of the defect, to 0.05 Å. Modes that it makes degenerate are given as one, at their mean, since the cell's shape and its k-points can split them, and can lower the point group too. Wavenumbers are harmonic unless they're called anharmonic, and are for each element's commonest isotope. Whether a mode shows in infrared absorption or Raman scattering isn't calculated. A light atom's force constants and own wavenumbers are with every other atom held, along its three principal axes, and aren't lines of a spectrum. Its quartiles are those of the wavenumbers among which its kinetic energy along that axis is shared once all atoms move. Inside the host's bands these are rough, since they rest mostly on the perfect crystal's force constants, and are no sharp lines. A small v is a vacancy.", "structure_in_r²SCAN": {"shape": "One H lies between the sites, with 1 O at 0.97 Å. One Y lies on a 7-fold site of Zr, with 7 O at 2.15 to 2.42 Å and 1 H at 2.44 Å. Those two atoms are 2.44 Å apart.", "point_group": "C1", "atoms_Å": {"H#1": "0.000 0.000 0.000", "O#2": "-0.754 0.565 -0.243", "Y#3": "-0.237 -0.435 -2.385", "Hf#4": "0.135 2.437 0.290", "O#5": "1.167 -1.414 -0.943"}, "largest_force_left_eV/Å": 0.009}, "electrons_in_r²SCAN": {"net_spin_μB": 0, "least_gap_within_one_spin_at_the_k_point_eV": 4.67, "energies_of_other_net_spins_above_it_unrelaxed_eV": {"2 μB": 4.69}}, "top_of_the_host's_phonon_bands_in_r²SCAN": "784 cm⁻¹, from the force constants of a perfect cell of 144 sites. Those lack the long-range field of the longest longitudinal optical waves, which may lie higher, or in a gap. Without that field a gap among the optical bands can also close, and a mode in it then isn't listed.", "local_modes": [{"r²SCAN_wavenumber_cm⁻¹": 3574, "degeneracy": 1, "lies": "356% above the host's phonon bands", "motion": "It mainly stretches O#2–H#1.", "shares_of_its_kinetic_energy": {"H#1": 0.94, "O#2": 0.06}, "moves_for_a_longest_of_1": {"H#1": "0.77 -0.58 0.27", "O#2": "-0.05 0.04 -0.02"}, "changes_of_bonds_with_those_moves": {"H#1–O#2": 1.06, "H#1–Y#3": 0.23, "H#1–Hf#4": 0.5}, "isotopes_in_r²SCAN": [{"change": "D in place of H at H#1", "wavenumber_cm⁻¹": 2599, "shift_cm⁻¹": -974.9, "ratio_of_H's_to_D's": 1.375}, {"change": "¹⁸O in place of ¹⁶O at O#2", "wavenumber_cm⁻¹": 3563, "shift_cm⁻¹": -11.2}], "anharmonic_in_r²SCAN": {"fundamental_cm⁻¹": 3388, "change_from_the_harmonic_%": -5.2, "first_overtone_cm⁻¹": 6578, "fundamental_with_D_cm⁻¹": 2502, "ratio_of_H's_to_D's": 1.354, "change_in_O#2–H#1_in_Å_and_energy_in_eV": ["-0.254 2.914", "-0.127 0.496", "0.000 0.000", "0.127 0.268", "0.254 0.811", "0.381 1.400", "0.508 1.932"]}, "by_method_cm⁻¹": {"r²SCAN": 3574, "HSE06": 3652, "PBEsol": 3372, "RPBE": 3482}, "methods'_range_as_%_of_their_mean": 7.9}, {"r²SCAN_wavenumber_cm⁻¹": 958, "degeneracy": 1, "lies": "22% above the host's phonon bands", "motion": "H#1 moves across its bond to O#2: a bend, or wag.", "shares_of_its_kinetic_energy": {"H#1": 0.9, "O#2": 0.06}, "moves_for_a_longest_of_1": {"H#1": "-0.49 -0.80 -0.34", "O#2": "0.04 0.05 0.01"}, "changes_of_bonds_with_those_moves": {"H#1–Y#3": -0.53, "H#1–Hf#4": 0.87}, "isotopes_in_r²SCAN": [{"change": "D in place of H at H#1", "no_value": "It then mixes with other modes, or no longer counts as local."}, {"change": "¹⁸O in place of ¹⁶O at O#2", "wavenumber_cm⁻¹": 955, "shift_cm⁻¹": -3.1}], "by_method_cm⁻¹": {"r²SCAN": 958, "HSE06": 967, "PBEsol": 918, "RPBE": 938}, "methods'_range_as_%_of_their_mean": 5.1}, {"r²SCAN_wavenumber_cm⁻¹": 830, "degeneracy": 1, "lies": "6% above the host's phonon bands, but so near them that the longest longitudinal optical waves, which the cell lacks, may reach it", "motion": "H#1 moves across its bond to O#2: a bend, or wag.", "shares_of_its_kinetic_energy": {"H#1": 0.84, "O#2": 0.05}, "moves_for_a_longest_of_1": {"H#1": "-0.39 -0.12 0.91", "O#2": "0.04 0.01 -0.04"}, "changes_of_bonds_with_those_moves": {"H#1–Y#3": 0.84}, "isotopes_in_r²SCAN": [{"change": "D in place of H at H#1", "no_value": "It then mixes with other modes, or no longer counts as local."}, {"change": "¹⁸O in place of ¹⁶O at O#2", "wavenumber_cm⁻¹": 828, "shift_cm⁻¹": -2.1}], "by_method_cm⁻¹": {"r²SCAN": 830, "HSE06": 847, "PBEsol": 814, "RPBE": 802}, "methods'_range_as_%_of_their_mean": 5.5}], "light_atoms_in_r²SCAN": [{"atom": "H#1", "neighbours_Å": {"O#2": 0.973, "Y#3": 2.436, "Hf#4": 2.458}, "nearest_N_O_or_F_that_it_faces": "O#5, at 2.06 Å from it and 2.85 Å from O#2, with an angle of 136° at the H", "principal_axes": [{"axis": "-0.77 0.58 -0.27", "force_constant_eV/Å²": 44.7, "own_wavenumber_cm⁻¹": 3473, "quartiles_cm⁻¹": [3570, 3570, 3570]}, {"axis": "0.48 0.80 0.35", "force_constant_eV/Å²": 3.19, "own_wavenumber_cm⁻¹": 928, "quartiles_cm⁻¹": [960, 960, 960]}, {"axis": "-0.42 -0.14 0.90", "force_constant_eV/Å²": 2.34, "own_wavenumber_cm⁻¹": 795, "quartiles_cm⁻¹": [830, 830, 830]}], "harmonic_zero_point_energy_saved_by_D_meV": 92}], "bonds_by_method_Å": {"H#1–O#2": {"r²SCAN": 0.973, "HSE06": 0.969, "PBEsol": 0.99, "RPBE": 0.979}, "H#1···O#5": {"r²SCAN": 2.062, "HSE06": 2.07, "PBEsol": 2.016, "RPBE": 2.035}}, "host_crystal": {"primitive_cell_Å": ["0.0000 5.0511 0.0000", "-0.0077 0.0000 5.0781", "5.2654 0.0000 -0.0080"], "supercell_matrices": {"96 sites": [[0, 0, 2], [1, 2, 0], [-2, 0, 1]]}}, "run_times": ["r²SCAN relaxation, force constants and local modes, in VASP, in the small cell (97 atoms): 3,355 s on 16 vCPUs (Intel Xeon).", "HSE06 relaxation and displacements, in VASP, in the small cell (97 atoms): 5,738 s on 32 vCPUs (AMD EPYC).", "PBEsol relaxation and displacements, in VASP, in the small cell (97 atoms): 1,263 s on 16 vCPUs (AMD EPYC).", "RPBE relaxation and displacements, in VASP, in the small cell (97 atoms): 1,403 s on 16 vCPUs (AMD EPYC).", "r²SCAN single point at another spin, in VASP, in the small cell (97 atoms): 1,093 s on 16 vCPUs (AMD EPYC)."]}